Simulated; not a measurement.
{"property": "how strain changes a point defect's energies", "host": "zinc-blende BN", "formula": "BN", "defect": "Cr on a site of B", "symbol": "Cr_B", "method": "Plane-wave PAW DFT, in a supercell of 256 sites with one k-point away from Γ, Gaussian smearing of 0.01 eV and no symmetry, at 0 K and without vibrations, dispersion or spin–orbit coupling. Each charge starts from its own lowest site, structure and spin, which a search of many sites, rebonded shapes and random moves had found in r²SCAN and HSE06, without strain. HSE06 relaxed the atoms to 0.005 eV/Å without strain, and to 0.01 at each strain of the series. DD-r²SCAN and r²SCAN each moved the atoms again, without strain. Each method has its own lattice and elastic constants, and its cutoff's middle is 510 eV in HSE06, 570 eV in DD-r²SCAN and 570 eV in r²SCAN. DD-r²SCAN is a dielectric-dependent global hybrid on r²SCAN, whose 22.4% of exact exchange is the inverse of r²SCAN's optical permittivity. G₀W₀ gives only the slope of the host's gap, on r²SCAN's orbitals and lattice and among 6×6×6 k-points. Each relaxed cell was searched for lower electronic states, with an open shell's net spin held. A strained one starts from the unstrained structure and magnetic order, so another form may come lower under strain. Dipoles come from the stress less the perfect supercell's, averaged over the defect's own symmetry. Charged formation energies have Kumagai and Oba's correction, with r²SCAN's static permittivity and its slope in the strain. Their dipoles take the band edge's own slope, in place of the program's estimated offset.", "known_error": "Against measurements, and as a share of their mean size, HSE06 missed the volumes of 12 dopants in Si, Ge, GaAs and diamond by 20% on average, the pressure shifts of 16 levels in Si, Ge, GaAs and InP by 19%, and the traceless dipoles of 6 defects in Si and diamond by 26%, with every clear sign right. Most of those levels' shifts are largely the band's own. No other host was checked, and so no oxide or nitride.", "definitions": "Strain and stress are positive in tension. The conventional cell's a lies along x and its b in the plane of x and y, and tensors are listed as xx, yy, zz, yz, xz and xy. The elastic dipole is minus the formation energy's slope in the strain, with the atoms' chemical potentials fixed. The relaxation volume is that energy's slope in the pressure, where 1 Å³ is 6.24 meV/GPa. It's the crystal's change of volume at a fixed number of sites. An atom's listed neighbours are only its nearest, and may leave out bonds that are over about a tenth longer. A charged defect's values depend on where its electrons go, and have the Fermi level tied to the valence band's top unless they name the conduction band. Where a strain splits either edge, dipoles and slopes take its mean, while the series takes the highest valence state and the lowest conduction one. Under biaxial strain the crystal is a film on the named plane with a free face, and under uniaxial stress a bar along the named direction with free sides, both by linear elasticity. Slopes are for the printed orientation under each equivalent plane or direction. The series takes at each sign the one that lowers the energy most, as if the defect could turn. Each charge is oriented and turned by itself, so the difference of two charges' printed slopes needn't be a level's.", "notes": ["By the search it can also take the charge -2, at which it wasn't strained."], "host_crystal": {"space_group": "F-43m", "a_b_c_Å": {"HSE06": [3.596, 3.596, 3.596], "DD-r²SCAN": [3.592, 3.592, 3.592], "r²SCAN": [3.61, 3.61, 3.61]}, "volume_per_atom_Å3": {"HSE06": 5.81, "DD-r²SCAN": 5.79, "r²SCAN": 5.88}, "bulk_modulus_GPa": {"HSE06": 404, "DD-r²SCAN": 411, "r²SCAN": 390}, "elastic_constants_in_HSE06_GPa": {"C11": 841, "C12": 186, "C44": 482}, "band_gap_eV": {"HSE06": 5.8, "DD-r²SCAN": 6.7, "r²SCAN": 5.0}, "gap_under_pressure_meV_per_GPa": {"HSE06": 3.3, "DD-r²SCAN": 3.8, "r²SCAN": 3.3, "G₀W₀": 5.0}, "dipole_to_add_per_unit_charge_for_the_conduction_band_in_HSE06_eV": [1.3, 1.3, 1.3, 0.0, 0.0, 0.0]}, "states": [{"charge": 1, "net_spin_μB": 2, "structure_in_HSE06": {"point_group_within_0.04_Å": "-43m", "in_words": "One Cr has 4 N at 1.76 Å, and lies on a site of B, which in the perfect crystal has 4 neighbours at a mean 1.56 Å. The largest moments, in μB, are 1.84 on Cr.", "nearest_atoms_Å": ["Cr 0.00 0.00 0.00", "N -1.02 -1.02 -1.02", "N 1.02 1.02 -1.02", "N 1.02 -1.02 1.02", "N -1.02 1.02 1.02"]}, "Bader_charges_and_volumes_in_HSE06": "Cr +1.74 e and 6.8 Å³; the perfect host's B +2.24 e and 1.5 Å³; the perfect host's N -2.24 e and 10.1 Å³", "elastic_dipole_eV": {"HSE06": [23.4, 23.4, 23.4, 0.0, 0.0, 0.0], "DD-r²SCAN": [23.8, 23.8, 23.8, 0.0, 0.0, 0.0], "r²SCAN": [23.0, 23.0, 23.0, 0.0, 0.0, 0.0]}, "relaxation_volume_Å3": {"HSE06": 9.3, "DD-r²SCAN": 9.3, "r²SCAN": 9.4}, "relaxation_volume_with_the_Fermi_level_at_the_conduction_band_Å3": {"HSE06": 9.8, "DD-r²SCAN": 9.9, "r²SCAN": 10.0}, "slopes_of_the_formation_energy": {"meV_per_%_of_biaxial_strain": {"(0 0 1), (0 1 0), (1 0 0)": {"HSE06": -364, "DD-r²SCAN": -373, "r²SCAN": -363}}, "meV_per_%_of_strain_under_uniaxial_stress": {"[1 1 0], [1 -1 0], [1 0 -1], [0 1 1], [0 1 -1], [1 0 1]": {"HSE06": -184, "DD-r²SCAN": -188, "r²SCAN": -183}}}}, {"charge": 0, "net_spin_μB": 3, "structure_in_HSE06": {"point_group_within_0.04_Å": "mm2", "in_words": "One Cr has 4 N at 1.80 to 1.81 Å, and lies on a site of B, which in the perfect crystal has 4 neighbours at a mean 1.56 Å. The host's other largest moves are N by 0.30 Å and N by 0.30 Å. The largest moments, in μB, are 2.50 on Cr.", "nearest_atoms_Å": ["Cr 0.00 0.00 0.00", "N -1.09 -1.09 -0.94", "N 1.09 1.09 -0.93", "N 1.01 -1.01 1.11", "N -1.01 1.01 1.11"]}, "Bader_charges_and_volumes_in_HSE06": "Cr +1.59 e and 7.3 Å³", "elastic_dipole_eV": {"HSE06": [27.8, 27.8, 22.7, 0.0, 0.0, 6.3], "DD-r²SCAN": [28.6, 28.6, 23.1, 0.0, 0.0, 7.1], "r²SCAN": [27.1, 27.1, 22.1, 0.0, 0.0, 6.4]}, "relaxation_volume_Å3": {"HSE06": 10.3, "DD-r²SCAN": 10.4, "r²SCAN": 10.4}, "slopes_of_the_formation_energy": {"meV_per_%_of_biaxial_strain": {"(0 0 1)": {"HSE06": -456, "DD-r²SCAN": -472, "r²SCAN": -449}, "(0 1 0), (1 0 0)": {"HSE06": -382, "DD-r²SCAN": -394, "r²SCAN": -377}}, "meV_per_%_of_strain_under_uniaxial_stress": {"[1 1 0]": {"HSE06": -293, "DD-r²SCAN": -308, "r²SCAN": -289}, "[1 -1 0]": {"HSE06": -167, "DD-r²SCAN": -168, "r²SCAN": -162}, "[1 0 -1], [0 1 1], [0 1 -1], [1 0 1]": {"HSE06": -193, "DD-r²SCAN": -199, "r²SCAN": -190}}}}, {"charge": -1, "net_spin_μB": 4, "structure_in_HSE06": {"point_group_within_0.04_Å": "-42m", "in_words": "One Cr has 4 N at 1.85 Å, and lies on a site of B, which in the perfect crystal has 4 neighbours at a mean 1.56 Å. The largest moments, in μB, are 3.10 on Cr.", "nearest_atoms_Å": ["Cr 0.00 0.00 0.00", "N -1.08 -1.04 -1.08", "N 1.08 1.04 -1.08", "N 1.08 -1.04 1.08", "N -1.08 1.04 1.08"]}, "Bader_charges_and_volumes_in_HSE06": "Cr +1.34 e and 7.9 Å³", "elastic_dipole_eV": {"HSE06": [31.7, 25.5, 31.7, 0.0, 0.0, 0.0], "DD-r²SCAN": [32.8, 26.3, 32.8, 0.0, 0.0, 0.0], "r²SCAN": [30.7, 24.7, 30.7, 0.0, 0.0, 0.0]}, "relaxation_volume_Å3": {"HSE06": 11.7, "DD-r²SCAN": 11.9, "r²SCAN": 11.8}, "relaxation_volume_with_the_Fermi_level_at_the_conduction_band_Å3": {"HSE06": 11.2, "DD-r²SCAN": 11.3, "r²SCAN": 11.3}, "slopes_of_the_formation_energy": {"meV_per_%_of_biaxial_strain": {"(0 0 1), (1 0 0)": {"HSE06": -432, "DD-r²SCAN": -450, "r²SCAN": -425}, "(0 1 0)": {"HSE06": -521, "DD-r²SCAN": -542, "r²SCAN": -510}}, "meV_per_%_of_strain_under_uniaxial_stress": {"[1 1 0], [1 -1 0], [0 1 1], [0 1 -1]": {"HSE06": -218, "DD-r²SCAN": -227, "r²SCAN": -214}, "[1 0 -1], [1 0 1]": {"HSE06": -263, "DD-r²SCAN": -273, "r²SCAN": -257}}}}], "levels": [{"transition": "(+1/0)", "above_the_valence_band_eV": {"HSE06": 2.8, "DD-r²SCAN": 3.11, "r²SCAN": 2.52}, "growth_of_its_distance_from_the_valence_band_meV_per_GPa": {"HSE06": 7, "DD-r²SCAN": 7, "r²SCAN": 6}, "growth_of_its_distance_from_the_conduction_band_meV_per_GPa": {"HSE06": -3, "DD-r²SCAN": -3, "r²SCAN": -3}}, {"transition": "(0/-1)", "above_the_valence_band_eV": {"HSE06": 4.32, "DD-r²SCAN": 4.78, "r²SCAN": 3.92}, "growth_of_its_distance_from_the_valence_band_meV_per_GPa": {"HSE06": 9, "DD-r²SCAN": 9, "r²SCAN": 8}, "growth_of_its_distance_from_the_conduction_band_meV_per_GPa": {"HSE06": -5, "DD-r²SCAN": -6, "r²SCAN": -5}}], "agreement_of_the_methods": "Each of the defect's volumes and slopes has 3 methods. Of the 19 that aren't close to zero, they agree on every sign, and their range is a median 4% of the largest size. They agree on the order of the charges' volumes.", "series_in_HSE06": {"hydrostatic_pressure": {"volume_change_%": [-1.5, 0.0, 1.5], "pressure_GPa": [6.24, 0.0, -5.89], "band_gap_eV": [5.824, 5.805, 5.784], "charge_+1": {"change_in_formation_energy_meV": [356, 0, -345], "the_same_at_the_conduction_band_meV": [375, 0, -366], "mean_distance_from_Cr_to_its_4_nearest_N_Å": [1.753, 1.76, 1.767]}, "charge_0": {"change_in_formation_energy_meV": [396, 0, -386], "mean_distance_from_Cr_to_its_4_nearest_N_Å": [1.8, 1.808, 1.816]}, "charge_-1": {"change_in_formation_energy_meV": [450, 0, -441], "mean_distance_from_Cr_to_its_4_nearest_N_Å": [1.84, 1.848, 1.857]}, "(+1/0)_above_the_valence_band_eV": [2.844, 2.803, 2.762], "(0/-1)_above_the_valence_band_eV": [4.378, 4.324, 4.269]}, "biaxial_strain_on_(0 0 1)_unless_another_is_named": {"strain_%": [-2.0, -1.0, 0.0, 1.0, 2.0], "stress_GPa": [-20.32, -9.8, 0.0, 9.12, 17.6], "volume_change_per_unit_strain": 1.56, "band_gap_eV": [5.566, 5.687, 5.805, 5.522, 5.257], "rise_of_the_valence_top_beyond_its_mean_slope_meV": [110, 52, 0, 95, 186], "what_spin–orbit_coupling_would_add_to_that_rise_meV": [-1, -1, 0, -8, -7], "charge_+1": {"change_in_formation_energy_meV": [837, 416, 0, -269, -541], "the_same_at_the_conduction_band_meV": [598, 298, 0, -551, -1089], "mean_distance_from_Cr_to_its_4_nearest_N_Å": [1.746, 1.753, 1.76, 1.767, 1.774]}, "charge_0": {"plane": ["(0 1 0)", "(0 1 0)", null, "(0 0 1)", "(0 0 1)"], "change_in_formation_energy_meV": [724, 371, 0, -456, -911], "mean_distance_from_Cr_to_its_4_nearest_N_Å": [1.791, 1.8, 1.808, 1.816, 1.825]}, "charge_-1": {"plane": ["(0 0 1)", "(0 0 1)", null, "(0 1 0)", "(0 1 0)"], "change_in_formation_energy_meV": [754, 381, 0, -617, -1228], "mean_distance_from_Cr_to_its_4_nearest_N_Å": [1.83, 1.839, 1.848, 1.857, 1.866]}, "(+1/0)_above_the_valence_band_eV": [2.691, 2.758, 2.803, 2.616, 2.433], "(0/-1)_above_the_valence_band_eV": [4.353, 4.334, 4.324, 4.162, 4.006]}, "uniaxial_stress_along_[1 1 0]_unless_another_is_named": {"strain_%": [-1.0, 0.0, 1.0], "stress_GPa": [-9.84, 0.0, 9.25], "volume_change_per_unit_strain": 0.79, "band_gap_eV": [5.718, 5.805, 5.655], "rise_of_the_valence_top_beyond_its_mean_slope_meV": [53, 0, 47], "what_spin–orbit_coupling_would_add_to_that_rise_meV": [-7, 0, -7], "charge_+1": {"change_in_formation_energy_meV": [234, 0, -139], "the_same_at_the_conduction_band_meV": [148, 0, -288], "mean_distance_from_Cr_to_its_4_nearest_N_Å": [1.756, 1.76, 1.763]}, "charge_0": {"direction": ["[1 -1 0]", null, "[1 1 0]"], "change_in_formation_energy_meV": [163, 0, -296], "mean_distance_from_Cr_to_its_4_nearest_N_Å": [1.805, 1.808, 1.813]}, "charge_-1": {"direction": ["[1 1 0]", null, "[1 0 -1]"], "change_in_formation_energy_meV": [153, 0, -320], "mean_distance_from_Cr_to_its_4_nearest_N_Å": [1.844, 1.848, 1.853]}, "(+1/0)_above_the_valence_band_eV": [2.732, 2.803, 2.646], "(0/-1)_above_the_valence_band_eV": [4.313, 4.324, 4.301]}}, "run_times": ["HSE06 relaxation and search for lower states of the perfect supercell, in the DFT code (256 atoms): 29 s on one H200.", "HSE06 relaxation and search for lower states, in the DFT code, 3 runs (256 atoms): 38 to 72 s each on one H100.", "HSE06 relaxations and searches for lower states under strain of the perfect supercell, in the DFT code (256 atoms): 44 s on one H100.", "HSE06 relaxations and searches for lower states under strain of the perfect supercell, in the DFT code, 5 runs (256 atoms): 42 to 103 s each on one H200.", "HSE06 relaxations and searches for lower states under strain, in the DFT code, 3 runs (256 atoms): 195 to 273 s each on one H100.", "DD-r²SCAN relaxation and search for lower states of the perfect supercell, in the DFT code (256 atoms): 29 s on one H200.", "DD-r²SCAN relaxation and search for lower states, in the DFT code, 3 runs (256 atoms): 50 to 67 s each on one H100.", "r²SCAN relaxation and search for lower states of the perfect supercell, in the DFT code (256 atoms): 100 s on 8 vCPUs (AMD EPYC).", "r²SCAN relaxation and search for lower states, in the DFT code, 3 runs (256 atoms): 220 to 525 s each on 8 vCPUs (AMD EPYC 9755, Intel Xeon)."]}